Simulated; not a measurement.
{"property": "how strain changes a point defect's energies", "host": "α-Al2O3", "formula": "Al2O3", "defect": "Y on a site of Al paired with Zr on a site of Al", "symbol": "Y_Al–Zr_Al", "method": "Plane-wave PAW DFT, in a supercell of 190 sites with one k-point away from Γ, Gaussian smearing of 0.01 eV and no symmetry, at 0 K and without vibrations, dispersion or spin–orbit coupling. Each charge starts from its own lowest site, structure and spin, which a search of many sites, rebonded shapes and random moves had found in r²SCAN and HSE06, without strain and with an older build. HSE06 relaxed the atoms to 0.005 eV/Å without strain, and to 0.01 at each strain of the series. DD-r²SCAN and r²SCAN each moved the atoms again, without strain. Each method has its own lattice and elastic constants, and its cutoff's middle is 510 eV in HSE06, 570 eV in DD-r²SCAN and 570 eV in r²SCAN. DD-r²SCAN is a dielectric-dependent global hybrid on r²SCAN, whose 32.2% of exact exchange is the inverse of r²SCAN's optical permittivity. G₀W₀ gives only the slope of the host's gap, on r²SCAN's orbitals and lattice and among 4×4×4 k-points. Each relaxed cell was searched for lower electronic states, with an open shell's net spin held. A strained one starts from the unstrained structure and magnetic order, so another form may come lower under strain. Dipoles come from the stress less the perfect supercell's, averaged over the defect's own symmetry. Charged formation energies have Kumagai and Oba's correction, with r²SCAN's static permittivity and its slope in the strain. Their dipoles take the band edge's own slope, in place of the program's estimated offset.", "known_error": "Against measurements, and as a share of their mean size, HSE06 missed the volumes of 12 dopants in Si, Ge, GaAs and diamond by 20% on average, the pressure shifts of 16 levels in Si, Ge, GaAs and InP by 19%, and the traceless dipoles of 6 defects in Si and diamond by 26%, with every clear sign right. Most of those levels' shifts are largely the band's own. No other host was checked, and so no oxide or nitride.", "definitions": "Strain and stress are positive in tension. The conventional cell's a lies along x and its b in the plane of x and y, and tensors are listed as xx, yy, zz, yz, xz and xy. The elastic dipole is minus the formation energy's slope in the strain, with the atoms' chemical potentials fixed. The relaxation volume is that energy's slope in the pressure, where 1 Å³ is 6.24 meV/GPa. It's the crystal's change of volume at a fixed number of sites. An atom's listed neighbours are only its nearest, and may leave out bonds that are over about a tenth longer. A charged defect's values depend on where its electrons go, and have the Fermi level tied to the valence band's top unless they name the conduction band. Where a strain splits either edge, dipoles and slopes take its mean, while the series takes the highest valence state and the lowest conduction one. Under biaxial strain the crystal is a film on the named plane with a free face, and under uniaxial stress a bar along the named direction with free sides, both by linear elasticity. Slopes are for the printed orientation under each equivalent plane or direction. The series takes at each sign the one that lowers the energy most, as if the defect could turn. Each charge is oriented and turned by itself, so the difference of two charges' printed slopes needn't be a level's. The values hold only for the printed form and its copies under the host's symmetry. Any form on an unlike site or along an unlike bond wasn't strained, though it can lie close in energy and have slopes of the other sign.", "notes": ["By the search it can also take the charge -3 and -2, at which it wasn't strained.", "All the methods share a supercell and k-point that needn't have the host's symmetry. Where an unpaired electron has nearly equal orbitals to choose from, that can pick one or turn the dipole."], "host_crystal": {"space_group": "R-3c", "a_b_c_Å": {"HSE06": [4.753, 4.753, 12.98], "DD-r²SCAN": [4.719, 4.719, 12.89], "r²SCAN": [4.759, 4.759, 12.996]}, "volume_per_atom_Å3": {"HSE06": 8.46, "DD-r²SCAN": 8.29, "r²SCAN": 8.5}, "bulk_modulus_GPa": {"HSE06": 258, "DD-r²SCAN": 277, "r²SCAN": 255}, "elastic_constants_in_HSE06_GPa": {"C11": 500, "C12": 166, "C13": 121, "C14": 21, "C24": -21, "C33": 503, "C44": 150, "C56": 21, "C66": 167}, "band_gap_eV": {"HSE06": 8.17, "DD-r²SCAN": 10.51, "r²SCAN": 7.15}, "gap_under_pressure_meV_per_GPa": {"HSE06": 51.3, "DD-r²SCAN": 50.2, "r²SCAN": 49.6, "G₀W₀": 56.8}, "dipole_to_add_per_unit_charge_for_the_conduction_band_in_HSE06_eV": [17.6, 17.6, 5.3, 0.0, 0.0, 0.0]}, "states": [{"charge": 1, "net_spin_μB": 0, "structure_in_HSE06": {"point_group_within_0.1_Å": "3", "in_words": "One Y has 3 O at 2.05 Å and 3 O at 2.34 Å, and lies 0.41 Å from a site of Al, which in the perfect crystal has 6 neighbours at a mean 1.91 Å. One Zr has 6 O at 1.99 to 2.11 Å, and lies on a site of Al, which in the perfect crystal has 6 neighbours at a mean 1.91 Å. The host's other largest moves are O by 0.34 Å, O by 0.34 Å and O by 0.34 Å.", "nearest_atoms_Å": ["Zr 0.00 0.00 -1.56", "Y 0.00 0.00 1.56", "O -0.81 -1.62 -2.38", "O -1.00 1.52 -2.38", "O 1.81 0.11 -2.38", "O -1.09 -1.67 2.02", "O 1.99 -0.11 2.02", "O -0.90 1.78 2.02", "O -1.58 0.01 -0.17", "O 0.80 1.36 -0.17", "O 0.78 -1.37 -0.17"]}, "Bader_charges_and_volumes_in_HSE06": "Y +2.20 e and 10.8 Å³; Zr +2.71 e and 9.2 Å³; the perfect host's Al +2.59 e and 3.1 Å³; the perfect host's O -1.72 e and 12.0 Å³", "elastic_dipole_eV": {"HSE06": [40.4, 40.4, 32.4, 0.0, 0.0, 0.0], "DD-r²SCAN": [43.9, 43.9, 33.7, 0.0, 0.0, 0.0], "r²SCAN": [41.0, 41.0, 32.2, 0.0, 0.0, 0.0]}, "relaxation_volume_Å3": {"HSE06": 23.4, "DD-r²SCAN": 23.3, "r²SCAN": 23.7}, "relaxation_volume_with_the_Fermi_level_at_the_conduction_band_Å3": {"HSE06": 31.6, "DD-r²SCAN": 31.4, "r²SCAN": 31.7}, "slopes_of_the_formation_energy": {"meV_per_%_of_biaxial_strain": {"(0 0 1)": {"HSE06": -653, "DD-r²SCAN": -715, "r²SCAN": -667}}, "meV_per_%_of_strain_under_uniaxial_stress": {"[1 0 0], [0 1 0], [1 1 0]": {"HSE06": -229, "DD-r²SCAN": -252, "r²SCAN": -235}}}}, {"charge": 0, "net_spin_μB": 1, "structure_in_HSE06": {"point_group_within_0.04_Å": "3", "in_words": "One Y has 3 O at 2.08 Å, 3 O at 2.27 Å, 1 Zr at 2.86 Å and 3 Al at 2.93 Å, and lies 0.18 Å from a site of Al, which in the perfect crystal has 6 neighbours at a mean 1.91 Å. One Zr has 6 O at 2.05 to 2.15 Å, 1 Y at 2.86 Å and 3 Al at 2.90 Å, and lies on a site of Al, which in the perfect crystal has 6 neighbours at a mean 1.91 Å. The host's other largest moves are O by 0.31 Å, O by 0.31 Å and O by 0.31 Å. The largest moments, in μB, are 0.60 on Zr and 0.12 on Y.", "nearest_atoms_Å": ["Zr 0.00 0.00 -1.43", "Y 0.00 0.00 1.43", "O -0.82 -1.68 -2.28", "O -1.04 1.55 -2.28", "O 1.86 0.13 -2.28", "O -1.08 -1.62 2.13", "O 1.95 -0.13 2.13", "O -0.86 1.75 2.13", "O -1.69 -0.01 -0.09", "O 0.84 1.47 -0.09", "O 0.85 -1.46 -0.09", "Al -2.48 1.43 -0.92", "Al 2.47 1.43 -0.92", "Al 0.00 -2.86 -0.92", "Al -2.47 -1.43 0.77", "Al 0.00 2.86 0.77", "Al 2.48 -1.43 0.77"]}, "Bader_charges_and_volumes_in_HSE06": "Y +2.13 e and 10.9 Å³; Zr +2.24 e and 10.7 Å³", "elastic_dipole_eV": {"HSE06": [47.4, 47.4, 30.1, 0.0, 0.0, 0.0], "DD-r²SCAN": [51.3, 51.3, 31.8, 0.0, 0.0, 0.0], "r²SCAN": [47.8, 47.8, 29.8, 0.0, 0.0, 0.0]}, "relaxation_volume_Å3": {"HSE06": 25.6, "DD-r²SCAN": 25.7, "r²SCAN": 26.0}, "slopes_of_the_formation_energy": {"meV_per_%_of_biaxial_strain": {"(0 0 1)": {"HSE06": -802, "DD-r²SCAN": -872, "r²SCAN": -814}}, "meV_per_%_of_strain_under_uniaxial_stress": {"[1 0 0], [0 1 0], [1 1 0]": {"HSE06": -281, "DD-r²SCAN": -308, "r²SCAN": -287}}}}, {"charge": -1, "net_spin_μB": 2, "structure_in_HSE06": {"point_group_within_0.04_Å": "1", "in_words": "One Zr has 6 O at 2.08 to 2.22 Å, 1 Y at 2.70 Å and 3 Al at 2.80 to 2.88 Å, and lies on a site of Al, which in the perfect crystal has 6 neighbours at a mean 1.91 Å. One Y has 6 O at 2.10 to 2.29 Å, 1 Zr at 2.70 Å and 3 Al at 2.84 to 2.92 Å, and lies 0.15 Å from a site of Al, which in the perfect crystal has 6 neighbours at a mean 1.91 Å. The host's other largest moves are O by 0.40 Å, O by 0.34 Å and O by 0.30 Å. The largest moments, in μB, are 1.09 on Zr and 0.34 on Y.", "nearest_atoms_Å": ["Zr 0.01 1.31 -0.33", "Y -0.01 -1.31 0.33", "O 1.91 1.48 -1.15", "O -0.91 -0.25 -1.39", "O -1.96 -1.50 1.08", "O 0.92 0.30 1.32", "O -1.09 2.90 -1.21", "O 1.07 -2.98 1.09", "O -1.57 1.43 1.17", "O 0.81 2.74 1.16", "O 1.55 -1.50 -1.26", "O -0.84 -2.76 -1.24", "Al 0.07 1.41 2.47", "Al -0.08 -1.44 -2.51", "Al 2.42 2.76 0.23", "Al -2.42 2.76 0.20", "Al -2.44 -2.78 -0.32", "Al 2.41 -2.81 -0.30"]}, "Bader_charges_and_volumes_in_HSE06": "Zr +1.81 e and 11.8 Å³; Y +1.97 e and 11.2 Å³", "elastic_dipole_eV": {"HSE06": [54.5, 46.8, 39.4, 5.1, 6.1, 1.1], "DD-r²SCAN": [58.9, 50.3, 42.2, 5.5, 6.6, 1.3], "r²SCAN": [54.9, 46.9, 39.3, 5.3, 6.3, 1.1]}, "relaxation_volume_Å3": {"HSE06": 29.0, "DD-r²SCAN": 29.1, "r²SCAN": 29.3}, "relaxation_volume_with_the_Fermi_level_at_the_conduction_band_Å3": {"HSE06": 20.8, "DD-r²SCAN": 21.0, "r²SCAN": 21.4}, "slopes_of_the_formation_energy": {"meV_per_%_of_biaxial_strain": {"(0 0 1)": {"HSE06": -822, "DD-r²SCAN": -889, "r²SCAN": -833}}, "meV_per_%_of_strain_under_uniaxial_stress": {"[1 0 0]": {"HSE06": -329, "DD-r²SCAN": -359, "r²SCAN": -336}, "[0 1 0]": {"HSE06": -265, "DD-r²SCAN": -287, "r²SCAN": -271}, "[1 1 0]": {"HSE06": -271, "DD-r²SCAN": -295, "r²SCAN": -275}}}}], "levels": [{"transition": "(+1/0)", "above_the_valence_band_eV": {"HSE06": 6.01, "DD-r²SCAN": 7.11, "r²SCAN": 5.21}, "growth_of_its_distance_from_the_valence_band_meV_per_GPa": {"HSE06": 14, "DD-r²SCAN": 15, "r²SCAN": 14}, "growth_of_its_distance_from_the_conduction_band_meV_per_GPa": {"HSE06": 37, "DD-r²SCAN": 35, "r²SCAN": 36}}, {"transition": "(0/-1)", "notes": ["These charges' lowest forms are different centres, on unlike sites, along unlike axes or with their parts exchanged. So this level and its shifts hold only if the defect can move from one to the other."], "above_the_valence_band_eV": {"HSE06": 6.94, "DD-r²SCAN": 8.16, "r²SCAN": 6.11}, "growth_of_its_distance_from_the_valence_band_meV_per_GPa": {"HSE06": 21, "DD-r²SCAN": 21, "r²SCAN": 21}, "growth_of_its_distance_from_the_conduction_band_meV_per_GPa": {"HSE06": 30, "DD-r²SCAN": 29, "r²SCAN": 29}}], "agreement_of_the_methods": "Each of the defect's volumes and slopes has 3 methods. Of the 17 that aren't close to zero, they agree on every sign, and their range is a median 7% of the largest size. They agree on the order of the charges' volumes.", "series_in_HSE06": {"hydrostatic_pressure": {"volume_change_%": [-1.5, 0.0, 1.5], "pressure_GPa": [3.99, 0.0, -3.74], "band_gap_eV": [8.369, 8.17, 7.973], "charge_+1": {"change_in_formation_energy_meV": [569, 0, -553], "the_same_at_the_conduction_band_meV": [768, 0, -750], "mean_distance_from_Y_to_its_3_nearest_O_Å": [2.037, 2.046, 2.055], "mean_distance_from_Zr_to_its_6_nearest_O_Å": [2.041, 2.049, 2.056]}, "charge_0": {"change_in_formation_energy_meV": [628, 0, -609], "mean_distance_from_Y_to_its_6_nearest_O_Å": [2.168, 2.176, 2.185], "mean_distance_from_Zr_to_its_6_nearest_O_Å": [2.094, 2.103, 2.112]}, "charge_-1": {"change_in_formation_energy_meV": [708, 0, -690], "mean_distance_from_Zr_to_its_6_nearest_O_Å": [2.13, 2.14, 2.15], "mean_distance_from_Y_to_its_6_nearest_O_Å": [2.169, 2.178, 2.188]}, "(+1/0)_above_the_valence_band_eV": [6.066, 6.007, 5.951], "(0/-1)_between_different_centres_above_the_valence_band_eV": [7.019, 6.938, 6.856]}, "biaxial_strain_on_(0 0 1)": {"strain_%": [-2.0, -1.0, 0.0, 1.0, 2.0], "stress_GPa": [-13.01, -6.29, 0.0, 5.88, 11.37], "volume_change_per_unit_strain": 1.52, "band_gap_eV": [8.594, 8.408, 8.17, 7.843, 7.519], "rise_of_the_valence_top_beyond_its_mean_slope_meV": [222, 88, 0, -2, -6], "charge_+1": {"change_in_formation_energy_meV": [1577, 752, 0, -641, -1259], "the_same_at_the_conduction_band_meV": [2001, 990, 0, -968, -1910], "mean_distance_from_Y_to_its_3_nearest_O_Å": [2.023, 2.035, 2.046, 2.058, 2.07], "mean_distance_from_Zr_to_its_6_nearest_O_Å": [2.031, 2.04, 2.049, 2.058, 2.067]}, "charge_0": {"change_in_formation_energy_meV": [1649, 813, 0, -790, -1559], "mean_distance_from_Y_to_its_6_nearest_O_Å": [2.15, 2.163, 2.176, 2.19, 2.204], "mean_distance_from_Zr_to_its_6_nearest_O_Å": [2.082, 2.092, 2.103, 2.113, 2.124]}, "charge_-1": {"change_in_formation_energy_meV": [1432, 738, 0, -818, -1624], "mean_distance_from_Zr_to_its_6_nearest_O_Å": [2.117, 2.128, 2.14, 2.152, 2.165], "mean_distance_from_Y_to_its_6_nearest_O_Å": [2.155, 2.167, 2.178, 2.19, 2.202]}, "(+1/0)_above_the_valence_band_eV": [6.079, 6.068, 6.007, 5.857, 5.708], "(0/-1)_between_different_centres_above_the_valence_band_eV": [6.72, 6.863, 6.938, 6.91, 6.873]}, "uniaxial_stress_along_[1 0 0]_unless_another_is_named": {"strain_%": [-1.0, 0.0, 1.0], "stress_GPa": [-4.3, 0.0, 4.23], "volume_change_per_unit_strain": 0.53, "band_gap_eV": [8.242, 8.17, 8.053], "rise_of_the_valence_top_beyond_its_mean_slope_meV": [40, 0, 0], "charge_+1": {"change_in_formation_energy_meV": [268, 0, -228], "the_same_at_the_conduction_band_meV": [341, 0, -345], "mean_distance_from_Y_to_its_3_nearest_O_Å": [2.042, 2.046, 2.051], "mean_distance_from_Zr_to_its_6_nearest_O_Å": [2.046, 2.049, 2.052]}, "charge_0": {"change_in_formation_energy_meV": [281, 0, -281], "mean_distance_from_Y_to_its_6_nearest_O_Å": [2.172, 2.176, 2.181], "mean_distance_from_Zr_to_its_6_nearest_O_Å": [2.099, 2.103, 2.107]}, "charge_-1": {"direction": ["[0 1 0]", null, "[1 0 0]"], "change_in_formation_energy_meV": [226, 0, -334], "mean_distance_from_Zr_to_its_6_nearest_O_Å": [2.136, 2.14, 2.144], "mean_distance_from_Y_to_its_6_nearest_O_Å": [2.174, 2.178, 2.183]}, "(+1/0)_above_the_valence_band_eV": [6.019, 6.007, 5.955], "(0/-1)_between_different_centres_above_the_valence_band_eV": [6.883, 6.938, 6.884]}}, "run_times": ["HSE06 relaxation and search for lower states of the perfect supercell, in the DFT code (190 atoms): 35 s on one H200.", "HSE06 relaxation and search for lower states, in the DFT code, 3 runs (190 atoms): 34 to 39 s each on one H100.", "HSE06 relaxations and searches for lower states under strain of the perfect supercell, in the DFT code (190 atoms): 43 s on one H100.", "HSE06 relaxations and searches for lower states under strain of the perfect supercell, in the DFT code, 3 runs (190 atoms): 38 to 74 s each on one H200.", "HSE06 relaxations and searches for lower states under strain, in the DFT code, 3 runs (190 atoms): 165 to 238 s each on one H100.", "DD-r²SCAN relaxation and search for lower states of the perfect supercell, in the DFT code (190 atoms): 36 s on one H200.", "DD-r²SCAN relaxation and search for lower states, in the DFT code, 3 runs (190 atoms): 40 to 62 s each on one H100.", "r²SCAN relaxation and search for lower states of the perfect supercell, in the DFT code (190 atoms): 118 s on 8 vCPUs (AMD EPYC).", "r²SCAN relaxation and search for lower states, in the DFT code, 3 runs (190 atoms): 181 to 417 s each on 8 vCPUs (AMD EPYC 9755)."]}